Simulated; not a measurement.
{"formula": "Sc2(CO3)3", "space_group": "I2_13", "property": "Bader charges", "method": {"name": "r²SCAN, with Bader's analysis of the density", "program": "our DFT code", "known_error": "In our tests on over 100 crystals, our DFT code's and VASP's mean charges of an element differed by 0.01 e in the median, and by about 0.3 e at most, in perchlorates, where our DFT code's match a calculation with all the electrons."}, "notes": ["A Bader charge is not an oxidation state: in a salt it's usually smaller, and in an alloy it also counts how the atoms share the space.", "Our own script averages the atoms' charges, and gives any maximum of the density on a bond between two like atoms of a non-metal or metalloid to those atoms.", "The remaining notes are on the crystal's structure and ground state.", "The gap in r²SCAN is typically 20 to 30% too narrow, by our tests."], "values": {"mean_charges_e": {"Sc": 2.19, "C": 2.4, "O": -1.29}, "mean_basin_volumes_Å3": {"Sc": 8.9, "C": 3.2, "O": 14.6}}, "structure": {"cell": {"a": 8.806}, "sites": [["Sc", "8a", 0.0421, 0.0421, 0.0421], ["C", "12b", 0.3556, 0, 0.25], ["O", "12b", 0.498, 0, 0.25], ["O", "24c", 0.0173, 0.1249, 0.2824]], "relaxed_in": "r²SCAN", "starting_structure": "a guess, made by putting other elements into another crystal's structure, and relaxing or resizing it with learned potentials"}, "ground_state": {"method": "r²SCAN", "program": "our DFT code", "energy_above_hull_meV_per_atom": 0, "magnetic_order": "none"}, "notes_on_the_results": {"notes": ["The basins leave out 7% of the cell, where the density is under 0.001 electrons per bohr³."]}, "run_times": {"this_property": ["Our DFT code, r²SCAN single point with Bader charges (28 atoms, 5×5×5 k-mesh): 33 s on 4 vCPUs (AMD EPYC)."]}}